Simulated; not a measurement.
{"material": "F-43m ZnTe(110) on P-4m2 InGaSb₂(112) [zincblende (110)]", "family": "junctions of semiconductors and insulators", "design": {"substrate": "InGaSb2", "film": "ZnTe", "fit": 1}, "method": "One abrupt interface between two stoichiometric slabs in vacuum, at 0 K, with the film strained to the substrate. Indices are on the axes of each space group's standard setting. Each crystal was relaxed beforehand in r²SCAN+rVV10 in VASP. The learned potential PET-MAD ranked its faces and endings, and with D3 chose the arrangement, and but for magnetic metals and some other magnets set the film's thinning and inner displacements and each slab's far face, which DFT holds as they are. r²SCAN+rVV10 in our DFT code (PAW, 480 eV, dipole correction) relaxed up to 6 Å on each side of the interface, and the same atoms of each slab alone, for up to three pairs of endings. The values are those of the pair with the highest work of separation less the cost of its two cuts, which is the potential's less what the bare slabs gain in DFT. Band edges are those of the unstrained bulk crystals in HSE06, plus any spin–orbit shift from r²SCAN in VASP, lined up by the atoms' potentials in each slab's middle, and followed to the interface along any field there.", "check_against_measurements": {"summary": "The valence offsets were compared with published measurements on 103 pairs, whatever face was measured, and the conduction offsets on 40, many of them derived from measured gaps. They were 0.91 and 0.93 eV off (root mean square). Half of the valence offsets were within 0.38 eV, but 19 missed by over 1 eV, and the worst by 3.9 eV. Sorted afterwards, those with a face that is said to be made neutral by a partly filled plane, or with a warning of a field, did no better than predicting no change, and those with a gap of over 6 eV were about 1.2 eV off. The work and the dipole are unchecked. About a fifth of the library was added after this comparison: most of its magnets, ordered alloys and semimetals, every crystal of over 24 atoms, and those with Pr, Nd or a noble gas.", "properties": {"valence offset": {"bar": "missed, with a mean error in a change of 0.92 eV, against a bar of 0.35 and 1.76 for predicting no change", "least_change_taken_as_resolved": "0.95 eV"}, "conduction offset": {"bar": "missed, with a mean error in a change of 0.70 eV, against a bar of 0.35 and 1.42 for predicting no change", "least_change_taken_as_resolved": "0.95 eV"}}}, "known_limit": "Our DFT code often warns that a k-mesh, which is shifted off Γ, lacks the crystal's symmetry. For 107 bulk crystals with that warning, the HSE06 gaps were within 0.1 eV of VASP's. Its effect on the slabs is untested.", "warnings": ["InGaSb₂ is a small ordered cell, which stands for a crystal whose mixed atoms are usually disordered. Its gap and band edges may differ from a random one's by a few tenths of an eV.", "Nothing tests how far the two crystals would react in time, or whether this interface could be grown. Other faces, endings or oxygen contents can give very different values."], "caution": "Some of these results are doubtful; see the notes after them.", "substrate": {"formula": "InGaSb2", "space_group": "P-4m2", "lattice_lengths_A": [4.445, 4.445, 6.388], "face": "(112)", "cells_in_the_ending": 1, "outer_planes_before_relaxing": "InGaSb₂, InGaSb₂ at 2.3 Å", "on_the_relaxed_bare_face": "each element's outermost atom lies at a depth of 0.0 Å for Sb, 0.8 Å for In and 0.9 Å for Ga", "hse06_gap_eV": 0.11, "r2scan_rvv10_gap_without_spin_orbit_coupling_eV": 0.06, "spin_orbit_coupling_included": true, "bare_ionisation_energy_eV": 4.49, "bare_electron_affinity_eV": 4.38}, "film": {"formula": "ZnTe", "space_group": "F-43m", "lattice_lengths_A": [6.085, 6.085, 6.085], "face": "(110)", "cells_in_the_ending": 1, "outer_planes_before_relaxing": "ZnTe, ZnTe at 2.2 Å", "on_the_relaxed_bare_face": "each element's outermost atom lies at a depth of 0.0 Å for Te and 0.7 Å for Zn", "note": "The lattice lengths are the unstrained crystal's, and the bare levels the strained film's.", "hse06_gap_eV": 2.03, "r2scan_rvv10_gap_without_spin_orbit_coupling_eV": 1.83, "spin_orbit_coupling_included": true, "bare_ionisation_energy_eV": 5.38, "bare_electron_affinity_eV": 3.35}, "fit": "2 cells of ZnTe(110) on 1 of InGaSb₂(112), with [001] along [1-10], in 56.3 Å² and 76 atoms; the film is strained by +4.1% and +3.3% in the plane and −2.1% along its normal", "values": {"valence_offset_eV": -0.76, "conduction_offset_eV": 1.16, "work_of_separation_J_per_m2": 0.98, "shortest_distance_across_A": 2.61, "interface_dipole_eV": 0.13, "alignment": "straddling (type I), with the lower conduction edge in InGaSb₂ and the higher valence edge in InGaSb₂"}, "standard_errors": {}, "definitions": {"valence_offset_eV": "The film's valence edge less the substrate's.", "conduction_offset_eV": "The film's conduction edge less the substrate's.", "work_of_separation_J_per_m2": "The energy to part the interface into two relaxed slabs, with the film still strained.", "shortest_distance_across_A": "The shortest distance between an atom of the substrate and one of the film.", "interface_dipole_eV": "How far joining raises the film's levels against the substrate's, from where a common vacuum level puts them."}, "search": ["the learned potential PET-MAD, with D3's dispersion, relaxed 32 placings, and has a work of separation of 1.01 J/m² for this one", "InGaSb₂ ends, before relaxing and in one cell of its face, in InGaSb₂, InGaSb₂ at 2.3 Å", "ZnTe ends, before relaxing and in one cell of its face, in ZnTe, ZnTe at 2.2 Å", "InGaSb₂'s indices are on its ordered cell's axes, and its (112) is the (110) face of its parent zincblende"], "other_endings": [], "bonding": "shortest distance across 2.61 Å (Zn–Sb, the film's atom first); contacts within 1.17 times their covalent radii and 0.7 Å of both atoms' shortest: Zn–Sb 3.6 per nm² at 2.61 Å, Te–Ga 1.8 per nm² at 2.73 Å, Te–In 1.8 per nm² at 2.86 Å", "structure": {"cell_A": [[6.286, 0.0, 0.0], [0.0, 8.962, 0.0], [0.0, 0.0, 53.76]], "symbols": "Sb In Ga Sb Sb In Ga Sb Sb In Ga Sb Sb In Ga Sb Sb In Ga Sb Sb In Ga Sb Sb In Ga Sb Sb In Ga Sb Sb In Ga Sb Sb In Ga Sb Zn Te Zn Te Zn Te Zn Te Zn Te Zn Te Zn Te Zn Te Zn Te Zn Te Zn Te Zn Te Zn Te Zn Te Zn Te Zn Te Zn Te Zn Te", "substrate_atoms": 40, "positions_from_the_learned_potential_A": [[1.5, 8.56, 7.08], [2.68, 1.99, 7.92], [2.7, 6.4, 7.99], [1.28, 4.32, 7.23], [4.77, 6.37, 9.61], [0.08, 8.69, 9.56], [0.04, 4.2, 9.61], [4.76, 2.04, 9.77], [1.57, 4.15, 11.82], [3.14, 6.47, 11.9], [3.14, 1.99, 11.9], [1.57, 8.79, 11.97], [4.71, 1.94, 14.06], [0.0, 4.26, 14.14], [0.0, 8.74, 14.14], [4.71, 6.58, 14.21], [1.57, 8.7, 16.3], [3.14, 2.06, 16.38], [3.14, 6.54, 16.38], [1.57, 4.38, 16.45], [4.71, 6.5, 18.54], [0.0, 8.82, 18.62], [0.0, 4.34, 18.62], [4.71, 2.17, 18.7], [1.57, 4.29, 20.78], [3.14, 6.61, 20.86], [3.14, 2.13, 20.86], [1.57, 8.93, 20.94], [4.71, 2.07, 23.01], [0.0, 4.38, 23.1], [6.28, 8.87, 23.09], [4.72, 6.7, 23.17], [1.58, 8.81, 25.24], [3.16, 2.16, 25.34], [3.15, 6.65, 25.34], [1.58, 4.49, 25.4], [4.6, 6.59, 27.57], [6.22, 8.88, 27.5], [6.21, 4.46, 27.5], [4.72, 2.27, 27.65], [2.59, 6.66, 46.0], [1.41, 8.9, 46.68], [6.2, 8.9, 44.5], [4.69, 6.66, 44.45], [3.05, 6.65, 42.33], [1.53, 8.89, 42.36], [6.21, 8.89, 40.24], [4.69, 6.65, 40.24], [3.06, 6.65, 38.14], [1.54, 8.89, 38.14], [6.21, 8.89, 36.03], [4.69, 6.65, 36.03], [3.06, 6.65, 33.94], [1.55, 8.89, 33.93], [6.2, 8.9, 31.84], [4.69, 6.66, 31.82], [3.09, 6.62, 29.7], [1.64, 8.9, 29.79], [2.59, 2.18, 46.0], [1.41, 4.42, 46.68], [6.2, 4.42, 44.5], [4.69, 2.18, 44.45], [3.05, 2.17, 42.33], [1.53, 4.41, 42.36], [6.21, 4.41, 40.24], [4.69, 2.17, 40.24], [3.06, 2.16, 38.14], [1.54, 4.41, 38.14], [6.21, 4.41, 36.03], [4.69, 2.17, 36.03], [3.06, 2.17, 33.95], [1.55, 4.41, 33.92], [6.18, 4.42, 31.85], [4.68, 2.18, 31.84], [3.11, 2.23, 29.7], [1.51, 4.43, 29.72]], "relaxed_positions_A": [[1.5, 8.56, 7.08], [2.68, 1.99, 7.92], [2.7, 6.4, 7.99], [1.28, 4.32, 7.23], [4.77, 6.37, 9.61], [0.08, 8.69, 9.56], [0.04, 4.2, 9.61], [4.76, 2.04, 9.77], [1.57, 4.15, 11.82], [3.14, 6.47, 11.9], [3.14, 1.99, 11.9], [1.57, 8.79, 11.97], [4.71, 1.94, 14.06], [0.0, 4.26, 14.14], [0.0, 8.74, 14.14], [4.71, 6.58, 14.21], [1.57, 8.7, 16.3], [3.14, 2.06, 16.38], [3.14, 6.54, 16.38], [1.57, 4.38, 16.45], [4.71, 6.5, 18.54], [0.0, 8.82, 18.62], [0.0, 4.34, 18.62], [4.71, 2.17, 18.7], [1.57, 4.29, 20.78], [3.14, 6.61, 20.86], [3.14, 2.13, 20.86], [1.57, 8.93, 20.94], [4.71, 2.06, 23.02], [-0.0, 4.38, 23.1], [6.29, 8.87, 23.09], [4.72, 6.71, 23.17], [1.58, 8.8, 25.25], [3.16, 2.16, 25.35], [3.16, 6.65, 25.33], [1.59, 4.49, 25.4], [4.6, 6.57, 27.58], [6.21, 8.86, 27.51], [6.23, 4.47, 27.49], [4.73, 2.27, 27.65], [2.59, 6.67, 46.01], [1.41, 8.91, 46.69], [6.2, 8.91, 44.52], [4.69, 6.67, 44.46], [3.05, 6.66, 42.34], [1.53, 8.9, 42.37], [6.21, 8.89, 40.26], [4.69, 6.66, 40.26], [3.06, 6.65, 38.15], [1.55, 8.9, 38.15], [6.21, 8.89, 36.04], [4.69, 6.66, 36.04], [3.06, 6.66, 33.94], [1.54, 8.9, 33.94], [6.19, 8.9, 31.84], [4.68, 6.66, 31.83], [3.08, 6.62, 29.7], [1.64, 8.9, 29.8], [2.59, 2.19, 46.01], [1.41, 4.43, 46.69], [6.2, 4.43, 44.52], [4.69, 2.19, 44.46], [3.05, 2.18, 42.34], [1.53, 4.42, 42.37], [6.21, 4.41, 40.26], [4.69, 2.17, 40.26], [3.06, 2.17, 38.15], [1.55, 4.42, 38.15], [6.21, 4.41, 36.04], [4.69, 2.17, 36.04], [3.05, 2.17, 33.95], [1.55, 4.42, 33.93], [6.17, 4.42, 31.85], [4.68, 2.18, 31.85], [3.1, 2.23, 29.69], [1.5, 4.43, 29.73]], "largest_force_eV_per_A": 0.013}, "notes_on_the_results": {"warnings": ["r²SCAN inverts InGaSb₂'s bands, at least with spin–orbit coupling, so its shifts are those of its p and s levels at Γ, which were told apart once beforehand. Its edges are less sure for that."]}, "run_times": ["structure search with the learned potential PET-MAD and D3 (76 atoms): 139 s on 16 vCPUs (AMD EPYC).", "r²SCAN+rVV10 potentials and edges of a bulk crystal in our DFT code, 2 runs (2 to 4 atoms): 4 s each on 16 vCPUs (AMD EPYC).", "HSE06 band edges of a bulk crystal in our DFT code, 2 runs (2 to 4 atoms): 6 to 26 s each on 16 vCPUs (AMD EPYC, Intel Xeon).", "r²SCAN+rVV10 relaxation of a slab in our DFT code, 3 runs (36 to 76 atoms): 22 to 210 s each on 16 vCPUs (AMD EPYC).", "r²SCAN+rVV10 single point of a slab in our DFT code, 3 runs (36 to 76 atoms): 31 to 149 s each on 16 vCPUs (AMD EPYC)."]}